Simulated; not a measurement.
{"series": "Adsorption of ethyl compounds, EtX, on hydroxylated monoclinic HfO₂(001), with 7.6 bridging OH per nm², beyond DFT", "what_changes": "the head group X", "about": "These values are gathered from the members' own records, and the series may have further members that aren't given here. A pair of members is compared in the methods that have both. The methods disagree on it if two put it in opposite orders, each by more than any stated margin, and it's otherwise too close to tell if one is within that margin. Signs are counted likewise. A percentage is null where the mean size is within the margin. Agreement between methods doesn't show that they're right.", "quantities": [{"quantity": "adsorption energy, in eV", "methods_and_checks": ["Plane-wave PAW DFT, with one adsorbate in a periodic slab's cell. A learned potential proposed the poses, r²SCAN+rVV10 relaxed the best, and the other functionals took its lowest structure, which they relaxed again on metals and left as it was elsewhere, so another form may be lower in them. Each value is for the lowest structure found in which the adsorbate stays whole, counted from the clean slab and the free adsorbate, and is negative for binding. A member that reacted in every start, or in effect in its lowest structure, is missing. Reactions weren't searched for and no barrier was calculated, so a member with no remark on a lower product may be only metastable too. Members can also differ in their cell, as each one's coverage shows, and unlike surfaces in their slab's thickness and in how fully they're ended. The methods beyond DFT are single points on r²SCAN+rVV10's structures. The RPA takes the whole slab and PBEsol's orbitals, and rSE adds renormalised single excitations. A CCSD(T)-corrected value is RPA+rSE's on the slab, or failing that r²SCAN+rVV10's, plus CCSD(T)'s difference from it on a capped cluster."], "members": [{"member": "EtOH", "note": "0.9 per nm²; O bonded to the surface's Hf at 2.35 Å, hydrogen-bonded; in r²SCAN+rVV10 its class is unchecked against measurements; in RPA+rSE its class is unchecked against measurements", "RPA+rSE": -1.23, "RPA": -1.04, "r²SCAN+rVV10": -1.22, "rev-vdW-DF2": -1.04, "RPBE-D3": -0.95, "HSE06-D3": -1.13, "ωB97M-V": -1.23}, {"member": "EtSH", "note": "0.9 per nm²; S bonded to the surface's Hf at 2.87 Å, hydrogen-bonded; in r²SCAN+rVV10 its class is unchecked against measurements; in RPA+rSE its class is unchecked against measurements", "RPA+rSE": -0.93, "RPA": -0.72, "r²SCAN+rVV10": -0.93, "rev-vdW-DF2": -0.78, "RPBE-D3": -0.73, "HSE06-D3": -0.97, "ωB97M-V": -0.93}], "agreement": {"margin": 0.05, "all methods": {"on_each_member's_sign": {"agree": 2, "disagree": 0}, "on_each_pair's_order": {"agree": 1, "disagree": 0}}, "RPA against RPA+rSE": {"on_each_member's_sign": {"agree": 2, "disagree": 0}, "on_each_pair's_order": {"agree": 1, "disagree": 0}, "mean_difference": 0.2, "mean_absolute_difference_as_percent_of_the_mean_size": 18.5, "mean_absolute_difference_in_changes_between_members_as_percent_of_their_mean_size": 6.7}, "r²SCAN+rVV10 against RPA+rSE": {"on_each_member's_sign": {"agree": 2, "disagree": 0}, "on_each_pair's_order": {"agree": 1, "disagree": 0}, "mean_difference": 0.005, "mean_absolute_difference_as_percent_of_the_mean_size": 0.5, "mean_absolute_difference_in_changes_between_members_as_percent_of_their_mean_size": 3.3}, "rev-vdW-DF2 against RPA+rSE": {"on_each_member's_sign": {"agree": 2, "disagree": 0}, "on_each_pair's_order": {"agree": 1, "disagree": 0}, "mean_difference": 0.17, "mean_absolute_difference_as_percent_of_the_mean_size": 15.7, "mean_absolute_difference_in_changes_between_members_as_percent_of_their_mean_size": 13.3}, "RPBE-D3 against RPA+rSE": {"on_each_member's_sign": {"agree": 2, "disagree": 0}, "on_each_pair's_order": {"agree": 1, "disagree": 0}, "mean_difference": 0.24, "mean_absolute_difference_as_percent_of_the_mean_size": 22.2, "mean_absolute_difference_in_changes_between_members_as_percent_of_their_mean_size": 26.7}, "HSE06-D3 against RPA+rSE": {"on_each_member's_sign": {"agree": 2, "disagree": 0}, "on_each_pair's_order": {"agree": 1, "disagree": 0}, "mean_difference": 0.03, "mean_absolute_difference_as_percent_of_the_mean_size": 6.5, "mean_absolute_difference_in_changes_between_members_as_percent_of_their_mean_size": 46.7}, "ωB97M-V against RPA+rSE": {"on_each_member's_sign": {"agree": 2, "disagree": 0}, "on_each_pair's_order": {"agree": 1, "disagree": 0}, "mean_difference": 0.0, "mean_absolute_difference_as_percent_of_the_mean_size": 0.0, "mean_absolute_difference_in_changes_between_members_as_percent_of_their_mean_size": 0.0}}}]}